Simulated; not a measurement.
{"formula": "Ce2S5", "space_group": "P4_2/nmc", "property": "altermagnetism and spin splitting", "method": {"name": "r²SCAN", "program": "dft", "known_error": "Its classing of a given order agreed with a second analysis for all 137 antiferromagnets in our tests, so it is as sure as the calculated order and structure."}, "notes": ["In the calculated order, spins are parallel out to 4.25 Å, and opposed in all of the Ce–Ce pairs at 4.87 Å and in 1/3 at 5.24 Å. The real crystal's pattern can be another.", "The remaining notes are on the crystal's structure and ground state.", "r²SCAN leaves the 4f electron of trivalent Ce at the Fermi level, which can make an insulator a metal. A partly filled 4f shell has several states in r²SCAN, and a calculation can end in one that is up to 0.1 eV per atom above the lowest."], "caution": "The crystal's structure or ground state is in some doubt; see the notes after the results.", "structure": {"origin_choice": 2, "cell": {"a": 5.238, "c": 10.506}, "sites": [["Ce", "4d", 0.25, 0.25, 0.1504], ["S", "2a", 0.75, 0.25, 0.75], ["S", "8g", 0.25, 0.5224, 0.897]], "relaxed_in": "r²SCAN", "starting_structure": "a guess, made by putting other elements into another crystal's structure, and relaxing or resizing it with learned potentials"}, "values": {"is_altermagnet": false, "largest_spin_moment_within_a_sphere_μB": 0.46, "best_other_order_less_best_altermagnet_meV_per_magnetic_atom": -6.9}, "ground_state": {"method": "r²SCAN", "program": "dft", "energy_above_hull_meV_per_atom": 43, "magnetic_order": "antiferromagnetic", "kind_of_order_is_decided_in_this_method": false}, "notes_on_the_results": {"notes": ["It isn't an altermagnet, since an inversion takes one spin's atoms to the other's, which makes the two spins' bands the same at every k-point. Of the orders that were searched, the best altermagnet lies 6.9 meV per Ce higher. That compares the best order of each sort on the structure and k-points of the search's rougher runs, and so leaves out what each gains by relaxing.", "The remaining notes are on the crystal's structure and ground state.", "The magnetic order is undecided, since the lowest states are too close to rank with confidence. Only some starts reach its moments, and DFT often gives such a metal moments that the real one lacks, so this one's may not be real."]}}